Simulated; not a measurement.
{"series": "Wet etching by OH⁻ with N(CH₃)₄⁺, with 3 further water molecules: SiH–SiH₃, with SiH₃ or OSiH₃ on the centre", "what_changes": "the number of OSiH₃ groups on the centre", "about": "These values are gathered from the members' own records, and the series may have further members that aren't given here. A pair of members is compared in the methods that have both. The methods disagree on it if two put it in opposite orders, each by more than any stated margin, and it's otherwise too close to tell if one is within that margin. Signs are counted likewise. A percentage is null where the mean size is within the margin. Agreement between methods doesn't show that they're right.", "quantities": [{"quantity": "the free-energy barrier at 25 °C, in kJ/mol, as the largest rise from the separate reactants, their complex or an intermediate", "methods_and_checks": ["Each cluster is a free molecule, whose name gives the bond that breaks after a dash, or as atoms 1 and 2 of its SMILES, and one step's rate isn't a film's etch rate. The functionals' values are def2-TZVPD single points by PySCF 2.15.1, in SMD water unless another continuum is named, on B3LYP-D4's structures, which a learned potential proposed, and with B3LYP-D4's vibrations. Any CCSD(T) is Psi4 1.11's DLPNO, with MP2's correction to the basis limit and ωB97M-V's solvation. The separate reactants are the cluster alone, and the etchant with its waters, each at 1 mol/L but for water, which is pure. Every method's barrier is along the path whose top is the lowest found by ωB97M-V, though it may start from a minimum beside that path, and every method's highest free energy is on that same path, which needn't be the lowest by the other methods. These calculations missed their check against measurements. ωB97M-V's barriers are 13 kJ/mol (17%) off on average for molecules in water, and order 49 of 53 clearly different pairs rightly, but its differences are about as far off as the measured ones are large. Against films' etch rates it's 27 kJ/mol (30%) off for Si, Ge and their compounds, and 44 (54%) too low for metals' oxides. It orders only 24 of 35 clear pairs of films rightly, and wrongly makes nitride faster than silica in dilute HF, and Ge slower than Si in H₂O₂.", "Water's own path also runs in such a bath, so a barrier above water's doesn't mean that this etchant slows the step.", "The etchant's parts start together, and the cost of bringing them together from a dilute bath is left out."], "members": [{"member": "SiH(SiH₃)₂–SiH₃", "note": "Associative. Its zero leaves out the coming together of C₄H₁₂N⁺ and OH⁻ from a dilute bath, whose free energy is +6 kJ/mol by ωB97M-V at 1 mol/L, from three waters round each.", "ωB97M-V": 52.0, "PBE0-D3(BJ)": 60.2, "r²SCAN-D4": 61.6, "LC-ωPBE-D3(BJ)": 72.5, "ωB97M-V in C-PCM": 37.6}, {"member": "SiH(OSiH₃)(SiH₃)–SiH₃", "note": "Associative. Its zero leaves out the coming together of C₄H₁₂N⁺ and OH⁻ from a dilute bath, whose free energy is +6 kJ/mol by ωB97M-V at 1 mol/L, from three waters round each. Its record lists a doubt.", "ωB97M-V": 24.4, "PBE0-D3(BJ)": 27.5, "r²SCAN-D4": 25.2, "LC-ωPBE-D3(BJ)": 27.5, "ωB97M-V in C-PCM": 31.0}, {"member": "SiH(OSiH₃)₂–SiH₃", "note": "Associative. Its zero leaves out the coming together of C₄H₁₂N⁺ and OH⁻ from a dilute bath, whose free energy is +6 kJ/mol by ωB97M-V at 1 mol/L, from three waters round each.", "ωB97M-V": 28.9, "PBE0-D3(BJ)": 32.0, "r²SCAN-D4": 27.8, "LC-ωPBE-D3(BJ)": 31.4, "ωB97M-V in C-PCM": 28.4}], "agreement": {"margin": 4.0, "all methods": {"on_each_member's_sign": {"agree": 3, "disagree": 0}, "on_each_pair's_order": {"agree": 2, "disagree": 0, "too_close_to_tell": 1}}, "PBE0-D3(BJ) against ωB97M-V": {"on_each_member's_sign": {"agree": 3, "disagree": 0}, "on_each_pair's_order": {"agree": 3, "disagree": 0}, "mean_difference": 4.8, "mean_absolute_difference_as_percent_of_the_mean_size": 13.7, "mean_absolute_difference_in_changes_between_members_as_percent_of_their_mean_size": 18.5}, "r²SCAN-D4 against ωB97M-V": {"on_each_member's_sign": {"agree": 3, "disagree": 0}, "on_each_pair's_order": {"agree": 2, "disagree": 0, "too_close_to_tell": 1}, "mean_difference": 3.1, "mean_absolute_difference_as_percent_of_the_mean_size": 10.9, "mean_absolute_difference_in_changes_between_members_as_percent_of_their_mean_size": 38.8}, "LC-ωPBE-D3(BJ) against ωB97M-V": {"on_each_member's_sign": {"agree": 3, "disagree": 0}, "on_each_pair's_order": {"agree": 2, "disagree": 0, "too_close_to_tell": 1}, "mean_difference": 8.7, "mean_absolute_difference_as_percent_of_the_mean_size": 24.8, "mean_absolute_difference_in_changes_between_members_as_percent_of_their_mean_size": 65.2}, "ωB97M-V in C-PCM against ωB97M-V": {"on_each_member's_sign": {"agree": 3, "disagree": 0}, "on_each_pair's_order": {"agree": 2, "disagree": 0, "too_close_to_tell": 1}, "mean_difference": -2.77, "mean_absolute_difference_as_percent_of_the_mean_size": 20.4, "mean_absolute_difference_in_changes_between_members_as_percent_of_their_mean_size": 76.1}}}, {"quantity": "the path's highest free energy above the separate reactants at 25 °C, in kJ/mol", "methods_and_checks": ["Each cluster is a free molecule, whose name gives the bond that breaks after a dash, or as atoms 1 and 2 of its SMILES, and one step's rate isn't a film's etch rate. The functionals' values are def2-TZVPD single points by PySCF 2.15.1, in SMD water unless another continuum is named, on B3LYP-D4's structures, which a learned potential proposed, and with B3LYP-D4's vibrations. Any CCSD(T) is Psi4 1.11's DLPNO, with MP2's correction to the basis limit and ωB97M-V's solvation. The separate reactants are the cluster alone, and the etchant with its waters, each at 1 mol/L but for water, which is pure. Every method's barrier is along the path whose top is the lowest found by ωB97M-V, though it may start from a minimum beside that path, and every method's highest free energy is on that same path, which needn't be the lowest by the other methods. These calculations missed their check against measurements. ωB97M-V's barriers are 13 kJ/mol (17%) off on average for molecules in water, and order 49 of 53 clearly different pairs rightly, but its differences are about as far off as the measured ones are large. Against films' etch rates it's 27 kJ/mol (30%) off for Si, Ge and their compounds, and 44 (54%) too low for metals' oxides. It orders only 24 of 35 clear pairs of films rightly, and wrongly makes nitride faster than silica in dilute HF, and Ge slower than Si in H₂O₂.", "Water's own path also runs in such a bath, so a barrier above water's doesn't mean that this etchant slows the step.", "The etchant's parts start together, and the cost of bringing them together from a dilute bath is left out."], "members": [{"member": "SiH(SiH₃)₂–SiH₃", "ωB97M-V": 52.0, "PBE0-D3(BJ)": 60.2, "r²SCAN-D4": 61.6, "LC-ωPBE-D3(BJ)": 72.5, "ωB97M-V in C-PCM": 37.6}, {"member": "SiH(OSiH₃)(SiH₃)–SiH₃", "ωB97M-V": 24.4, "PBE0-D3(BJ)": 27.5, "r²SCAN-D4": 25.2, "LC-ωPBE-D3(BJ)": 27.5, "ωB97M-V in C-PCM": 31.0}, {"member": "SiH(OSiH₃)₂–SiH₃", "ωB97M-V": 28.9, "PBE0-D3(BJ)": 32.0, "r²SCAN-D4": 27.8, "LC-ωPBE-D3(BJ)": 31.4, "ωB97M-V in C-PCM": 28.4}], "agreement": {"margin": 4.0, "all methods": {"on_each_member's_sign": {"agree": 3, "disagree": 0}, "on_each_pair's_order": {"agree": 2, "disagree": 0, "too_close_to_tell": 1}}, "PBE0-D3(BJ) against ωB97M-V": {"on_each_member's_sign": {"agree": 3, "disagree": 0}, "on_each_pair's_order": {"agree": 3, "disagree": 0}, "mean_difference": 4.8, "mean_absolute_difference_as_percent_of_the_mean_size": 13.7, "mean_absolute_difference_in_changes_between_members_as_percent_of_their_mean_size": 18.5}, "r²SCAN-D4 against ωB97M-V": {"on_each_member's_sign": {"agree": 3, "disagree": 0}, "on_each_pair's_order": {"agree": 2, "disagree": 0, "too_close_to_tell": 1}, "mean_difference": 3.1, "mean_absolute_difference_as_percent_of_the_mean_size": 10.9, "mean_absolute_difference_in_changes_between_members_as_percent_of_their_mean_size": 38.8}, "LC-ωPBE-D3(BJ) against ωB97M-V": {"on_each_member's_sign": {"agree": 3, "disagree": 0}, "on_each_pair's_order": {"agree": 2, "disagree": 0, "too_close_to_tell": 1}, "mean_difference": 8.7, "mean_absolute_difference_as_percent_of_the_mean_size": 24.8, "mean_absolute_difference_in_changes_between_members_as_percent_of_their_mean_size": 65.2}, "ωB97M-V in C-PCM against ωB97M-V": {"on_each_member's_sign": {"agree": 3, "disagree": 0}, "on_each_pair's_order": {"agree": 2, "disagree": 0, "too_close_to_tell": 1}, "mean_difference": -2.77, "mean_absolute_difference_as_percent_of_the_mean_size": 20.4, "mean_absolute_difference_in_changes_between_members_as_percent_of_their_mean_size": 76.1}}}]}